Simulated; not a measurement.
{"series": "Local modes of As_Si–B_Si(0) across hosts", "what_changes": "the host", "about": "These values are gathered from the members' own records, and the series may have further members that aren't given here. A pair of members is compared in the methods that have both. The methods disagree on it if two put it in opposite orders, each by more than any stated margin, and it's otherwise too close to tell if one is within that margin. Signs are counted likewise. A percentage is null where the mean size is within the margin. Agreement between methods doesn't show that they're right.", "quantities": [{"quantity": "the harmonic wavenumber of the highest local vibrational mode of the defect's light atoms and their neighbours, in cm⁻¹", "methods_and_checks": ["Plane-wave PAW DFT in VASP, by finite displacements, in cells of 64 to 224 sites. Each method relaxes the defect itself, on one fixed lattice. A mode counts as local only outside the host's phonon bands, so a defect with none may still vibrate faster than one whose mode lies in a gap between them. Another method's value is for the mode that is highest in r²SCAN, though it may not be that method's own highest. It's r²SCAN's value times their ratio, which may be from a smaller cell or fewer k-points. A small v is a vacancy. For modes of heavier atoms, r²SCAN passed a check against 45 measured lines in semiconductors, with none in an oxide. It found no mode for one. Its harmonic values of the rest were 2.0% off on average and 9% at worst, and its changes between defects in one host were 8% off, with the right sign in 269 of the 270 that were over 3%. HSE06 was about 2% off, and PBEsol and RPBE 3 to 4% too low."], "members": [{"member": "silicon", "note": "In r²SCAN it lies 19% above the host's phonon bands. The light atom with the largest share is B (80%), which is nearest to Si at 2.09 Å and Si at 2.09 Å.", "r²SCAN": 620.0, "HSE06": 636.0, "PBEsol": 627.0, "RPBE": 627.0}, {"member": "α-quartz SiO₂", "note": "In r²SCAN it lies in the gap between the host's phonon bands, from 861 to 1062 cm⁻¹. The light atom with the largest share is B (28%), which is nearest to O at 1.42 Å and O at 1.42 Å. Its form may be metastable in r²SCAN.", "r²SCAN": 954.0, "HSE06": 962.0, "PBEsol": 926.0, "RPBE": 919.0}], "agreement": {"margin": 10.0, "all methods": {"on_each_member's_sign": {"agree": 2, "disagree": 0}, "on_each_pair's_order": {"agree": 1, "disagree": 0}}, "HSE06 against r²SCAN": {"on_each_member's_sign": {"agree": 2, "disagree": 0}, "on_each_pair's_order": {"agree": 1, "disagree": 0}, "mean_difference": 12.0, "mean_absolute_difference_as_percent_of_the_mean_size": 1.5, "mean_absolute_difference_in_changes_between_members_as_percent_of_their_mean_size": 2.4}, "PBEsol against r²SCAN": {"on_each_member's_sign": {"agree": 2, "disagree": 0}, "on_each_pair's_order": {"agree": 1, "disagree": 0}, "mean_difference": -10.5, "mean_absolute_difference_as_percent_of_the_mean_size": 2.2, "mean_absolute_difference_in_changes_between_members_as_percent_of_their_mean_size": 10.5}, "RPBE against r²SCAN": {"on_each_member's_sign": {"agree": 2, "disagree": 0}, "on_each_pair's_order": {"agree": 1, "disagree": 0}, "mean_difference": -14.0, "mean_absolute_difference_as_percent_of_the_mean_size": 2.7, "mean_absolute_difference_in_changes_between_members_as_percent_of_their_mean_size": 12.6}}}]}